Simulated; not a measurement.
{"series": "Adsorption of OHx on GaN(0001), with NH₂ on three in four of the top Ga atoms and NH₃ on the rest", "what_changes": "the number of H", "about": "These values are gathered from the members' own records, and the series may have further members that aren't given here. A pair of members is compared in the methods that have both. The methods disagree on it if two put it in opposite orders, each by more than any stated margin, and it's otherwise too close to tell if one is within that margin. Signs are counted likewise. A percentage is null where the mean size is within the margin. Agreement between methods doesn't show that they're right.", "quantities": [{"quantity": "adsorption energy, in eV", "methods_and_checks": ["Plane-wave PAW DFT, with one adsorbate in a periodic slab's cell. A learned potential proposed the poses, r²SCAN+rVV10 relaxed the best, and the other functionals took its lowest structure, which they relaxed again on metals and left as it was elsewhere, so another form may be lower in them. Each value is for the lowest structure found in which the adsorbate stays whole, counted from the clean slab and the free adsorbate, and is negative for binding. A member that reacted in every start, or in effect in its lowest structure, is missing. Reactions weren't searched for and no barrier was calculated, so a member with no remark on a lower product may be only metastable too. Members can also differ in their cell, as each one's coverage shows, and unlike surfaces in their slab's thickness and in how fully they're ended."], "members": [{"member": "O", "note": "1.0 per nm²; O bonded to the surface's N at 1.41 Å, hydrogen-bonded; its class is unchecked against measurements", "r²SCAN+rVV10": -2.83, "rev-vdW-DF2": -3.2, "RPBE-D3": -2.9, "HSE06-D3": -2.75, "ωB97M-V": -2.66}, {"member": "OH", "note": "1.0 per nm²; O partly bonded to the surface's N at 2.28 Å, hydrogen-bonded; the search also met a lower product of a reaction, at -1.09 eV in r²SCAN+rVV10; its class is unchecked against measurements", "r²SCAN+rVV10": -0.62, "rev-vdW-DF2": -0.81, "RPBE-D3": -0.69, "HSE06-D3": -0.41, "ωB97M-V": -0.29}, {"member": "H2O", "note": "1.0 per nm²; hydrogen-bonded; its class is unchecked against measurements", "r²SCAN+rVV10": -0.37, "rev-vdW-DF2": -0.31, "RPBE-D3": -0.31, "HSE06-D3": -0.34, "ωB97M-V": -0.32}], "agreement": {"margin": 0.05, "all methods": {"on_each_member's_sign": {"agree": 3, "disagree": 0}, "on_each_pair's_order": {"agree": 2, "disagree": 0, "too_close_to_tell": 1}}, "rev-vdW-DF2 against r²SCAN+rVV10": {"on_each_member's_sign": {"agree": 3, "disagree": 0}, "on_each_pair's_order": {"agree": 3, "disagree": 0}, "mean_difference": -0.167, "mean_absolute_difference_as_percent_of_the_mean_size": 16.2, "mean_absolute_difference_in_changes_between_members_as_percent_of_their_mean_size": 17.5}, "RPBE-D3 against r²SCAN+rVV10": {"on_each_member's_sign": {"agree": 3, "disagree": 0}, "on_each_pair's_order": {"agree": 3, "disagree": 0}, "mean_difference": -0.0267, "mean_absolute_difference_as_percent_of_the_mean_size": 5.2, "mean_absolute_difference_in_changes_between_members_as_percent_of_their_mean_size": 5.3}, "HSE06-D3 against r²SCAN+rVV10": {"on_each_member's_sign": {"agree": 3, "disagree": 0}, "on_each_pair's_order": {"agree": 3, "disagree": 0}, "mean_difference": 0.107, "mean_absolute_difference_as_percent_of_the_mean_size": 8.4, "mean_absolute_difference_in_changes_between_members_as_percent_of_their_mean_size": 7.3}, "ωB97M-V against r²SCAN+rVV10": {"on_each_member's_sign": {"agree": 3, "disagree": 0}, "on_each_pair's_order": {"agree": 2, "disagree": 0, "too_close_to_tell": 1}, "mean_difference": 0.183, "mean_absolute_difference_as_percent_of_the_mean_size": 14.4, "mean_absolute_difference_in_changes_between_members_as_percent_of_their_mean_size": 11.4}}}]}